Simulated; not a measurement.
{"formula": "Cu5Si2Te7", "space_group": "C2", "property": "plasma frequency and Fermi velocity", "method": {"name": "r²SCAN+rVV10", "program": "The DFT code and BoltzTraP2 26.3.1", "known_error": "In our tests on 28 metals, its plasma frequencies missed the measured ones by 13% in the median and were mostly too high, most of all in the magnets Fe and FeSn, at 1.7 and 2.6 times the measured."}, "notes": ["BoltzTraP2 interpolated the bands from 432 irreducible k-points. The sums over the Fermi surface are at 300 K, without spin–orbit coupling. The plasma frequency is Drude's, unscreened. All electrons are taken to have one mean free path λ, which isn't calculated. Correlations that make electrons heavier are left out."], "structure": {"cell": {"a": 13.096, "b": 5.914, "c": 9.269, "beta": 98.3}, "sites": [["Cu", "2a", 0, 0, 0], ["Cu", "4c", 0.1429, 0.0124, 0.4323], ["Cu", "4c", 0.2126, 0.505, 0.1421], ["Si", "4c", 0.0724, 0.4945, 0.7189], ["Te", "2b", 0, 0.7571, 0.5], ["Te", "4c", 0.0728, 0.2505, 0.2138], ["Te", "4c", 0.1442, 0.7553, 0.9275], ["Te", "4c", 0.2179, 0.2586, 0.6449]], "relaxed_in": "r²SCAN+rVV10", "starting_structure": "a guess, made by putting other elements into another crystal's structure, and relaxing or resizing it with learned potentials"}, "values": {"plasma_frequency_eV": 2.25, "rms_fermi_velocity_1e5_m_per_s": 3.97, "resistivity_times_mean_free_path_1e-16_ohm_m2": 41.8, "lowest_plasma_frequency_eV": 1.9, "highest_plasma_frequency_eV": 2.43, "resistivity_times_mean_free_path_along_best_axis_1e-16_ohm_m2": 36.1, "resistivity_times_mean_free_path_along_worst_axis_1e-16_ohm_m2": 54.4}, "ground_state": {"method": "r²SCAN+rVV10", "program": "dft", "energy_above_hull_meV_per_atom": 2, "magnetic_order": "none"}, "notes_on_the_results": {"notes": ["The plasma frequency is 2.43 eV along b, 2.37 along [101] and 1.90 at 18° from [10−1], with a root mean square of 2.25. On their own k-mesh, these sums have 0.31 states per eV and atom at the Fermi level.", "The resistivity times λ is 36.1 × 10⁻¹⁶ Ω m² along b, 39.1 at 5° from [101] and 54.4 at 24° from [10−1], with a harmonic mean of 41.8."]}, "run_times": {"this_property": ["r²SCAN+rVV10 single point with band energies, 5 runs (14 atoms, 162 k-points): from 16 s (bands at 58 k-points) to 2.0 min (bands at 320 k-points) on 16 vCPUs, summing to 7.0 min.", "BoltzTraP2, band interpolation and Boltzmann transport, 3 runs (14 atoms): from 2 s (3 bands, 58 irreducible k-points) to 2 s (4 bands, 432 irreducible k-points) on 4 vCPUs (Intel Xeon), summing to 6 s.", "Together these used 1.9 vCPU-hours."]}}